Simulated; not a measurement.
{"reaction": "NbCp(CO)3 + HI → NbHCpI(CO)3", "what": "Oxidative addition in the gas: the metal inserts into the I–H bond of HI.", "abbreviations": {"Cp": "cyclopentadienyl, C5H5"}, "about": "One reaction of two uncharged molecules in the gas. The first is a precursor for atomic layer or chemical vapour deposition, a fragment of one or the product of its earlier exchanges, and the other a co-reactant, etchant, by-product or radical that it may meet. Such reactions run where doses overlap, and are only analogues of those on a surface. The reaction was listed by rule, so the same pair may react faster in another way, and its molecules may never have been made. Each is taken as a monomer, though some, such as BH3 and many of Al's, dimerise. Formulas show which atoms are joined, and no multiple bonds.", "method": {"program": "PySCF 2.15.1, in Gaussian basis sets with density fitting. Elements beyond Kr have scalar-relativistic core potentials, and lighter ones no relativity.", "search": "The learned potential OrbMol-v2 searched each molecule's shapes, conformers and spins. It sought the path from random guesses with the bonds half made, and by drawing the free molecules together, and followed each saddle down on both sides. Isomers of one complex are taken to interconvert freely.", "structures": "The lowest few forms of each molecule and the lowest path's saddles were relaxed in ωB97X-D3(BJ), in def2-TZVP with def2-SVP on C and H. So were that path's intermediates, and the reactants' complex and the deepest one where the potential binds them by over 34 kJ/mol, in one whole spin. That functional also gave the harmonic vibrations (by finite differences), the dipoles, the Mayer bond orders and the Hirshfeld charges, whose free atoms are spherical, spin-restricted Hartree–Fock ones.", "energies": "Single points on those structures in def2-TZVPD, with no counterpoise correction. ωB97M-V is the main method, and each molecule has the spin that is lowest in it. Open shells are unrestricted, and so is a singlet saddle, pair's complex or molecule with a partly filled d shell, where ωB97X-D3(BJ) finds that lower. Those states were tested for stability only in that functional, from which the others start. The d⁰ molecules of Cr, Ru and Os were tested too, unless a doubt says otherwise, but are taken as open shells only where all four functionals prefer that by 8 kJ/mol or more, since exact exchange favours it. Other singlet molecules are restricted and untested. r²SCAN has no exact exchange, and usually puts barriers too low. Spin–orbit coupling is left out, but for the levels of free O, OH and halogen atoms, which are from separate first-order PBE0 runs in our DFT code.", "thermal_terms": "Ideal gases at 1 bar, of rigid rotors with unscaled harmonic vibrations, each in one conformer. The entropy of modes under about 100 cm⁻¹ is damped by Grimme's formula. All the methods share these terms.", "rates": "Transition-state theory from the free reactants over each saddle, with Eckart's tunnelling. That is in series with their meeting, as hard spheres 5 Å across, and with the products' parting, by detailed balance with such a meeting (or for a single product, with its falling apart at kT/h). They're forward rates, in the limit of high pressure, with any complex in a steady state. An error of 10 kJ/mol changes one eightfold at 300 °C. The shared entropies' error can be tenfold too, and isn't in the spread."}, "known_errors": ["Against measurements on small molecules, ωB97M-V missed three of our five marks. Its reaction enthalpies are off by 7 kJ/mol on average (8%) in 27 cases with no transition metal, which passed, and by 20 (24%) in 14 with one, which missed. Its 16 rates of abstraction are off threefold on average, which passed. Its 12 other rates are off twentyfold, and their changes between like cases by 106%, which missed. The worst are its only two of transition metals: Ti(NMe2)4 with NH3 is ten million times too slow, for no known reason, and Fe(CO)4 with H2, which changes spin, 20,000 times too fast. Its 20 activation energies are off by 7 kJ/mol (42%), which missed. In that order CCSD(T), which lacks that Ti case, is off by 6%, 16%, elevenfold, eightfold and 21%. Four more cases have no calculated rate. Nearly all the rates are of silanes and germanes, and none is of Mo, W, Ru, Rh or Ir, nor of an exchange between centres, a silylation, an addition to an oxo or a transfer of O.", "In 47 random cases with a rate, most of them small, a separate search from other random starts gave one over ten times higher in 1 (2%), by 300,000 times, and over ten times lower in 2.", "DFT refines only the potential's lowest saddle for a stage, unless that fails. "], "molecules": {"NbCp(CO)3": {"spin": "singlet", "other_spins_over_it_kJ_mol": {"triplet": {"ωB97M-V": 7.8, "PW6B95-D3(BJ)": 19.2, "PBE0-D3(BJ)": 12.1, "r²SCAN-D4": 11.9}}, "charges_e": ["Nb +0.40"], "dipole_D": 3.95, "symmetry_number": 1}, "HI": {"spin": "singlet", "reacting_bonds": ["I–H 1.61 Å, order 0.99"], "charges_e": ["I -0.06"], "dipole_D": 0.51, "symmetry_number": 1}, "NbHCpI(CO)3": {"spin": "singlet", "reacting_bonds": ["Nb–I 2.83 Å, order 0.94", "Nb–H 1.79 Å, order 0.78"], "charges_e": ["Nb +0.34"], "dipole_D": 5.47, "symmetry_number": 1}}, "the_parted_bond_in_the_product": "I–H 3.01 Å, order 0.00", "reaction_enthalpy_at_298_K_kJ_mol": {"ωB97M-V": -203.7, "PW6B95-D3(BJ)": -190.7, "PBE0-D3(BJ)": -189.2, "r²SCAN-D4": -177.0, "range": "26.7 kJ/mol, 14% of their mean size", "signs": "agree"}, "of_which_zero_point_kJ_mol": 9.0, "reaction_entropy_at_298_K_J_mol_K": -154.6, "ωB97M-V_reaction_free_energy_at_1_bar_kJ_mol": {"100 °C": -145.7, "200 °C": -129.8, "300 °C": -114.0, "400 °C": -98.2}, "paths": [{"whole_spin": "singlet", "tries": 176, "path": "The lowest that one search found. A lower one may exist.", "another_search": "Those tries were in two searches, of which the other gave a path that DFT didn't confirm whole.", "stages": [{"saddle_between": "the reactants' complex and the product, by descents in DFT", "imaginary_mode_cm-1": "515i", "enthalpy_over_the_free_reactants_at_298_K_kJ_mol": {"ωB97M-V": -54.1, "PW6B95-D3(BJ)": -63.4, "PBE0-D3(BJ)": -64.7, "r²SCAN-D4": -61.4, "range": "10.6 kJ/mol, 17% of their mean size", "signs": "agree"}, "of_which_zero_point_kJ_mol": 3.4, "entropy_at_298_K_J_mol_K": -149.3, "parting": ["I–H 1.62 Å, order 0.89"], "forming": ["Nb–I 2.97 Å, order 0.50", "Nb–H 2.82 Å, order 0.06"], "charge_on_the_first_reactants_atoms_e": -0.19, "structure_Å": "Nb 0.00 0.00 0.00; C -0.96 1.26 1.87; H -0.35 1.84 2.57; C -1.52 1.75 0.67; H -1.45 2.77 0.29; C -2.24 0.67 0.06; H -2.83 0.74 -0.85; C -2.11 -0.48 0.90; H -2.58 -1.44 0.74; C -1.31 -0.11 2.02; H -1.04 -0.75 2.86; C -0.47 -1.21 -1.59; O -0.74 -1.89 -2.48; C 0.66 1.02 -1.69; O 0.95 1.60 -2.64; C 0.98 -1.80 0.36; O 1.45 -2.82 0.58; I 2.59 1.04 1.03; H 2.80 0.11 -0.28"}], "lowest_complexes_found": [{"what": "the reactants' complex", "enthalpy_over_the_free_reactants_at_298_K_kJ_mol": {"ωB97M-V": -70.8, "PW6B95-D3(BJ)": -79.4, "PBE0-D3(BJ)": -83.7, "r²SCAN-D4": -77.9, "range": "12.9 kJ/mol, 17% of their mean size", "signs": "agree"}, "entropy_at_298_K_J_mol_K": -139.9, "parting": ["I–H 1.62 Å, order 0.93"], "forming": ["Nb–I 2.83 Å, order 0.57", "Nb–H 3.64 Å, order 0.02"], "charge_on_the_first_reactants_atoms_e": -0.21}]}], "rates": {"°C": [100, 200, 300, 400], "log10_rate_constant_cm3_per_molecule_and_s": {"ωB97M-V": [-9.6, -9.6, -9.7, -9.9], "PW6B95-D3(BJ)": [-9.6, -9.6, -9.5, -9.6], "PBE0-D3(BJ)": [-9.6, -9.6, -9.5, -9.6], "r²SCAN-D4": [-9.6, -9.6, -9.6, -9.7], "range": [0.0, 0.0, 0.2, 0.3]}, "ωB97M-V_log10_chance_per_collision": [0.0, 0.0, -0.1, -0.5], "ωB97M-V_limited_at_300_°C_by": "the reactants' meeting, so this is only a ceiling, and the need to line up can make the real rate far lower", "ωB97M-V_tunnelling_factor_at_the_highest_saddle": [1.0, 1.0, 1.0, 1.0]}, "doubts": ["A single product has to lose its energy in collisions, so at a reactor's low pressure the rate can be far lower, or the product may fall apart in another way.", "Some of these results are doubtful; see the notes after them."], "notes_on_the_results": {"doubts": ["Its highest saddle lies below the free reactants in electronic energy, where transition-state theory overstates the rate. No barrier was sought on the way into the complex before it."]}, "run_times": ["search over shapes, conformers and spins, with the learned potential OrbMol-v2, 3 runs (2 to 19 atoms): 7 to 246 s each on 4 vCPUs (AMD EPYC, Intel Xeon).", "ωB97X-D3(BJ) relaxations and vibrations, and single points in four functionals, in PySCF, 2 runs (17 to 19 atoms): 7,930 to 8,066 s each on 16 vCPUs (AMD EPYC).", "ωB97X-D3(BJ) relaxations and vibrations, and single points in four functionals, in PySCF (2 atoms): 11 s on 4 vCPUs (AMD EPYC).", "search for a reaction's path, with the learned potential OrbMol-v2, 2 runs (19 atoms): 708 to 1,093 s each on 16 vCPUs (AMD EPYC).", "ωB97X-D3(BJ) single points along a path, and a saddle search from its top, in PySCF (19 atoms): 11,997 s on 16 vCPUs (AMD EPYC).", "ωB97X-D3(BJ) relaxation of a complex, its vibrations, and single points in four functionals, in PySCF (19 atoms): 5,569 s on 16 vCPUs (AMD EPYC).", "ωB97X-D3(BJ) saddle search and vibrations, and single points in four functionals, in PySCF (19 atoms): 7,514 s on 16 vCPUs (AMD EPYC)."]}